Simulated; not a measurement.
{"subject": "a clean grain boundary", "material": "WSi2 (C11b)", "boundary": "(321) twin boundary", "method": "Plane-wave PAW DFT in our DFT code, at 0 K, without vibrations or spin–orbit coupling. The cell is a periodic bicrystal of 84 atoms, with two equivalent boundaries about 13 Å apart. r²SCAN relaxed its atoms (to 0.01 eV/Å, from a shaken start in place of the program's test for saddles) and its third vector, with the other two held at r²SCAN's bulk lattice. The boundary's energy is the bicrystal's excess over the perfect crystal, on the same k-points in the plane. The work of separation is the energy to part one boundary into two faces in the same repeat, so it has no plastic work and no larger reconstruction. The faces are as the cut leaves them, and may keep part of the boundary. r²SCAN relaxed the faces on a coarser mesh, and their energy is on the bicrystal's. The values in PBEsol and RPBE are single points on r²SCAN's structures, scaled evenly to each method's own bulk volume. The bicrystal's mesh has 72 k-points, a Gaussian smearing of 0.15 eV is extrapolated to none, and the smooth cutoff's middle is 450 eV in r²SCAN, 450 eV in PBEsol and 450 eV in RPBE. The search for lower electronic states was on for these energies.", "search": "Potentials only proposed the structures. 1,235 trials, many with annealing, varied the grains' slide and the boundary's number of atoms, in repeats of up to 2 coincidence cells, at the crystal's own composition. Most ran on the learned potential NEP89, and the learned potential PET-MAD ranked the best. The first two searches, which were independent, ended on the same energy. r²SCAN relaxed 5 candidates, and this is the lowest that ended soundly, or the simplest within 0.003 J/m² plus 0.7% of it. The cut is the weakest that the potential found among 80 flat and wavy ones.", "lab_check": "Our energies of conducting compounds' boundaries have no lab check, as we found no usable measurement.", "our_tests": "These are of samples from all our crystals. Of 62 boundaries searched again, about three times as long and from other seeds, 4 fell by 3 to 5% in energy and no other by over 1%. In 30, grains 1.7 times as thick changed the energy by 1.3% on average (at most 6.5%), and the excess volume by 0.03 Å (10% of its mean). Relaxing 13 again, with no symmetry and the program's own tolerances and test for saddles, left 12 within 0.5%, while one grain of the other transformed. On six, VASP's r²SCAN was within 3% of our DFT code's in the work of separation, and in the energy within 4%, or 0.003 J/m² for a twin of 0.02.", "doubts": ["Its work of separation is an upper bound, as a larger repeat or a further search may find a weaker cut."], "geometry": {"relation": "The upper grain is the lower one turned by 180° about the boundary's normal.", "disorientation_deg": 26, "lower_grain's_directions": {"x": "[1-1-1]"}, "r²SCAN_lattice_constants_A": [3.212, 3.212, 7.804], "in_series": ["twins by 180° about the boundary's normal"]}, "boundary_energy_J_m2": {"r²SCAN": 1.558, "PBEsol": 1.541, "RPBE": 1.372}, "work_of_separation_J_m2": {"r²SCAN": 3.43, "PBEsol": 3.77, "RPBE": 2.97}, "agreement": "The methods agree on the sign of the boundary's energy, and span 12% of r²SCAN's value. The methods agree on the sign of the work of separation, and span 23% of r²SCAN's value.", "r²SCAN_form": {"about": "A bond joins unlike atoms within 3.27 Å, so any between like atoms go uncounted. An atom is disturbed if its nearest shells, of twelve or more atoms, lie, as a root mean square, over a tenth of the shortest bond from their places in either grain. A hole's radius is the distance from its middle to the nearest nucleus. Counts are for one boundary.", "excess_volume_A3_per_A2": 0.26, "repeat_in_coincidence_cells": 1, "repeat's_area_A2": 45.5, "the_boundary's_plane_is": "no mirror or glide plane", "disturbed_atoms_per_nm2": 39.6, "net_bonds_missing_per_nm2": 11.0, "bonds_cut_in_separation_per_nm2": 15.4, "shortest_distances_A": {"bicrystal": {"Si–Si": 2.36, "Si–W": 2.4, "W–W": 3.11}, "bulk": {"Si–Si": 2.58, "Si–W": 2.61, "W–W": 3.21}}, "roomiest_hole's_radius_A": {"bicrystal": 2.3, "bulk": 1.74}}, "r²SCAN_sites": {"about": "The 12 most disturbed of the boundary's unlike sites, and then the bulk's.", "columns": ["element", "height_over_the_boundary_A", "in_each_repeat", "bonds", "shortest_bond_A", "mean_bond_A", "voronoi_volume_A3", "bader_charge_e"], "rows": [["Si", -0.54, 1, 4, 2.4, 2.48, 12.9, -0.17], ["Si", 0.59, 1, 4, 2.46, 2.56, 14.6, -0.08], ["W", -0.5, 1, 9, 2.47, 2.57, 13.4, 0.05], ["W", 0.67, 1, 9, 2.53, 2.62, 14.9, 0.28], ["Si", 1.8, 1, 5, 2.54, 2.63, 14.8, -0.07], ["Si", 1.27, 1, 5, 2.47, 2.61, 14.4, -0.01], ["Si", -0.49, 1, 5, 2.51, 2.67, 14.7, -0.02], ["W", 1.66, 1, 10, 2.4, 2.64, 13.6, 0.17], ["W", -1.41, 1, 9, 2.46, 2.57, 13.8, 0.05], ["Si", -1.57, 1, 5, 2.56, 2.64, 13.6, -0.13], ["Si", -1.02, 1, 4, 2.52, 2.59, 14.9, 0.02], ["Si", -1.77, 1, 5, 2.59, 2.67, 14.9, -0.1], ["W", "bulk", null, 10, 2.61, 2.61, 13.4, 0.1], ["Si", "bulk", null, 5, 2.61, 2.61, 13.4, -0.05]]}, "r²SCAN_other_forms": [{"repeat_in_coincidence_cells": 2, "boundary_energy_J_m2": 1.708, "excess_volume_A3_per_A2": 0.26}, {"repeat_in_coincidence_cells": 2, "boundary_energy_J_m2": 1.708, "excess_volume_A3_per_A2": 0.26}], "r²SCAN_structure": {"about": "The relaxed bicrystal, in Cartesian Å. One boundary lies at z = 12.65, and the other at about 0.", "cell": [[4.515, 0.0, 0.0], [-1.197, 10.073, 0.0], [0.0, 0.0, 25.3]], "atoms": ["Si 1.70 3.11 0.59", "W 3.94 1.74 0.67", "Si 1.68 0.57 1.03", "Si 2.73 9.36 1.27", "W 0.53 7.88 1.66", "Si 2.82 6.49 1.80", "Si 0.54 5.33 2.19", "W 2.79 4.08 2.60", "Si 0.52 2.84 2.76", "Si 2.82 1.55 3.09", "W 0.57 0.26 3.36", "Si 1.64 9.05 3.64", "Si -0.62 7.79 3.94", "W 1.65 6.53 4.25", "Si -0.59 5.25 4.56", "Si 1.67 3.97 4.84", "W 3.93 2.68 5.16", "Si 1.67 1.42 5.44", "Si 3.96 0.15 5.73", "W 0.50 8.95 6.02", "Si 2.76 7.67 6.32", "Si 0.53 6.40 6.61", "W 2.79 5.13 6.90", "Si 0.53 3.85 7.22", "Si 2.81 2.57 7.49", "W 0.57 1.28 7.79", "Si 2.81 0.00 8.11", "Si -0.63 8.80 8.39", "W 1.64 7.55 8.66", "Si -0.61 6.28 8.96", "Si 1.66 5.01 9.28", "W 3.92 3.73 9.51", "Si 1.68 2.49 9.86", "Si 3.97 1.18 10.09", "W 0.46 9.98 10.43", "Si 2.74 8.75 10.88", "Si 0.49 7.42 11.08", "W 2.80 6.15 11.24", "Si 0.49 4.89 11.63", "Si 2.75 1.25 12.11", "W 0.50 2.43 12.15", "Si 2.77 3.81 12.16", "Si 1.62 6.97 13.24", "W -0.62 8.33 13.32", "Si 1.64 9.50 13.68", "Si 0.59 0.72 13.92", "W 2.79 2.19 14.31", "Si 0.50 3.58 14.45", "Si 2.77 4.74 14.84", "W 0.53 5.99 15.25", "Si 2.80 7.23 15.41", "Si 0.50 8.52 15.74", "W 2.75 9.81 16.01", "Si 1.68 1.02 16.29", "Si 3.94 2.29 16.59", "W 1.67 3.54 16.90", "Si 3.91 4.82 17.21", "Si 1.65 6.10 17.49", "W -0.62 7.39 17.81", "Si 1.64 8.66 18.08", "Si -0.64 9.93 18.38", "W 2.82 1.13 18.67", "Si 0.56 2.41 18.97", "Si 2.78 3.67 19.26", "W 0.53 4.95 19.55", "Si 2.78 6.23 19.87", "Si 0.50 7.50 20.14", "W 2.75 8.79 20.44", "Si 0.51 10.07 20.76", "Si 3.95 1.27 21.04", "W 1.68 2.53 21.31", "Si 3.93 3.80 21.61", "Si 1.66 5.06 21.93", "W -0.61 6.34 22.16", "Si 1.64 7.58 22.51", "Si -0.65 8.89 22.74", "W 2.85 0.09 23.08", "Si 0.58 1.32 23.53", "Si 2.83 2.65 23.73", "W 0.52 3.93 23.89", "Si 2.83 5.18 24.28", "Si 0.57 8.83 24.76", "W 2.82 7.64 24.80", "Si 0.55 6.27 24.80"]}, "run_times": ["search for the boundary's low forms, on the learned potential NEP89 (in LAMMPS) and the learned potential PET-MAD, 2 runs: 800 to 965 s each on 16 vCPUs (AMD EPYC, Intel Xeon).", "r²SCAN relaxation of the bulk, in our DFT code (3 atoms): 136 s on 16 vCPUs (AMD EPYC).", "r²SCAN relaxation of one form of the boundary, with single points of it and of the perfect crystal, in our DFT code, 3 runs (84 atoms): 246 to 280 s each on 16 vCPUs (AMD EPYC).", "r²SCAN relaxation of one form of the boundary, with single points of it and of the perfect crystal, in our DFT code, 2 runs (168 atoms): 325 to 421 s each on 32 vCPUs (AMD EPYC).", "r²SCAN single points of the bicrystal and the perfect crystal, in our DFT code (84 atoms): 553 s on 16 vCPUs (AMD EPYC).", "search for the weakest cut, on the learned potential PET-MAD (84 atoms): 127 s on 16 vCPUs (AMD EPYC).", "r²SCAN relaxation and single point of the cleaved cell, in our DFT code (84 atoms): 883 s on 16 vCPUs (AMD EPYC).", "PBEsol relaxation of the bulk, in our DFT code (3 atoms): 106 s on 16 vCPUs (AMD EPYC).", "PBEsol single points of the bicrystal and the perfect crystal, in our DFT code (84 atoms): 285 s on 16 vCPUs (AMD EPYC).", "PBEsol single point of the cleaved cell, in our DFT code (84 atoms): 504 s on 16 vCPUs (AMD EPYC).", "RPBE relaxation of the bulk, in our DFT code (3 atoms): 105 s on 16 vCPUs (AMD EPYC).", "RPBE single points of the bicrystal and the perfect crystal, in our DFT code (84 atoms): 298 s on 16 vCPUs (AMD EPYC).", "RPBE single point of the cleaved cell, in our DFT code (84 atoms): 358 s on 16 vCPUs (Intel Xeon).", "r²SCAN single points of the bicrystal and the perfect crystal, in our DFT code, 2 runs (168 atoms): 511 to 1,249 s each on 32 vCPUs (AMD EPYC, Intel Xeon)."]}